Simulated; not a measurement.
{"formula": "K4Os2OCl10", "space_group": "I4/mmm", "property": "magnetic ground state among collinear orders", "method": {"name": "r²SCAN+rVV10", "program": "dft", "known_error": "On insulators without a U in our tests, it told rightly whether a magnet has a net moment or is an antiferromagnet in 124 of 135, missed measured ordered moments by 0.4 μB on average, and gave an order to 9 of 22 that really have none. Its competing phases and elements may have used any of our builds. Put on one zero, their energies agreed within 0.13 meV per atom in nine of ten, but about one magnetic run in fifty ended in another state."}, "notes": ["The values leave out spin–orbit coupling.", "With spin–orbit coupling a gap in r²SCAN+rVV10 is usually too narrow, so it needn't be nearer the real one than the gap without."], "caution": "Some of these results are doubtful; see the notes after them.", "structure": {"cell": {"a": 7.061, "c": 16.916}, "sites": [["K", "4c", 0, 0.5, 0], ["K", "4d", 0, 0.5, 0.25], ["Os", "4e", 0, 0, 0.1063], ["O", "2a", 0, 0, 0], ["Cl", "4e", 0, 0, 0.2439], ["Cl", "16m", 0.238, 0.238, 0.114]], "relaxed_in": "r²SCAN+rVV10", "starting_structure": "a guess, made by putting other elements into another crystal's structure, and relaxing or resizing it with learned potentials"}, "values": {"magnetic_order": "none", "kind_of_order_is_decided_in_this_method": true, "net_moment_μB_per_formula_unit": 0.0}, "ground_state": {"method": "r²SCAN+rVV10", "program": "dft", "energy_above_hull_meV_per_atom": 0}, "notes_on_the_results": {"notes": ["No moments survive from a start with parallel spins.", "At its size, the gap in r²SCAN+rVV10 is typically 20 to 40% too narrow, by our tests, and can be under half the real one."]}}